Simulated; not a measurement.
{"series": "Local modes of H_i–O_i in monoclinic ZrO₂, by charge", "what_changes": "the charge", "about": "These values are gathered from the members' own records, and the series may have further members that aren't given here. A pair of members is compared in the methods that have both. The methods disagree on it if two put it in opposite orders, each by more than any stated margin, and it's otherwise too close to tell if one is within that margin. Signs are counted likewise. A percentage is null where the mean size is within the margin. Agreement between methods doesn't show that they're right.", "quantities": [{"quantity": "the harmonic wavenumber of the highest local vibrational mode of the defect's light atoms and their neighbours, in cm⁻¹", "methods_and_checks": ["Plane-wave PAW DFT in VASP, by finite displacements, in cells of 64 to 224 sites. Each method relaxes the defect itself, on one fixed lattice. A mode counts as local only outside the host's phonon bands, so a defect with none may still vibrate faster than one whose mode lies in a gap between them. Another method's value is for the mode that is highest in r²SCAN, though it may not be that method's own highest. It's r²SCAN's value times their ratio, which may be from a smaller cell or fewer k-points. A small v is a vacancy. For modes of H, r²SCAN passed a check against 43 measured lines, mostly stretches, in Si, Ge, III–V and II–VI compounds and oxides. Taking the anharmonic fundamental where one is given, it was 3.3% off on average and 12% at worst, and its changes between defects in one host were 15% off, with the right sign in all 61 that were over 3%. Ten of those stretches have only a harmonic value, which was 5% too high on average. With the same anharmonic shifts, HSE06 was about 4% off (mostly too high), PBEsol 6% (mostly too low) and RPBE 3%."], "members": [{"member": "-1", "note": "In r²SCAN it lies 353% above the host's phonon bands. The light atom with the largest share is H (94%), which is nearest to O at 0.96 Å and Zr at 2.51 Å.", "r²SCAN": 3651.0, "HSE06": 3736.0, "PBEsol": 3450.0, "RPBE": 3547.0}, {"member": "+1", "note": "In r²SCAN it lies 341% above the host's phonon bands. The light atom with the largest share is H (94%), which is nearest to O at 0.97 Å and Zr at 2.42 Å.", "r²SCAN": 3557.0, "HSE06": 3619.0, "PBEsol": 3327.0, "RPBE": 3491.0}], "agreement": {"margin": 10.0, "all methods": {"on_each_member's_sign": {"agree": 2, "disagree": 0}, "on_each_pair's_order": {"agree": 1, "disagree": 0}}, "HSE06 against r²SCAN": {"on_each_member's_sign": {"agree": 2, "disagree": 0}, "on_each_pair's_order": {"agree": 1, "disagree": 0}, "mean_difference": 73.5, "mean_absolute_difference_as_percent_of_the_mean_size": 2.0, "mean_absolute_difference_in_changes_between_members_as_percent_of_their_mean_size": 24.5}, "PBEsol against r²SCAN": {"on_each_member's_sign": {"agree": 2, "disagree": 0}, "on_each_pair's_order": {"agree": 1, "disagree": 0}, "mean_difference": -216.0, "mean_absolute_difference_as_percent_of_the_mean_size": 6.0, "mean_absolute_difference_in_changes_between_members_as_percent_of_their_mean_size": 30.9}, "RPBE against r²SCAN": {"on_each_member's_sign": {"agree": 2, "disagree": 0}, "on_each_pair's_order": {"agree": 1, "disagree": 0}, "mean_difference": -85.0, "mean_absolute_difference_as_percent_of_the_mean_size": 2.4, "mean_absolute_difference_in_changes_between_members_as_percent_of_their_mean_size": 40.4}}}]}